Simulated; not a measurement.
{"formula": "KLi(NH2)2", "space_group": "Pnma", "property": "orbital make-up of the electronic states", "method": {"name": "r²SCAN+rVV10, with Löwdin's projections of the states", "program": "our DFT code", "known_error": "In our tests on 61 crystals, our DFT code and VASP agreed within 0.05 eV on a centre and 1 point on a share nine times in ten, but another choice of orbitals often changes a share by 10 to 60% of itself, and typically moves a centre by 0.1 eV, or by 0.3 for an early metal's d and 0.7 for a metal's p."}, "notes": ["Our DFT code projects the states on free atoms' orbitals, made orthogonal by Löwdin's method, and our own script averages over energy, so counts and shares are approximate.", "A shell's centre is the mean energy of the middle 80% of its filled states, over all its element's atoms, and its marks are the means around their 10% and 90% points. Its count includes its share of the bonds, so a formally empty shell has one too.", "What a shell has below the lowest energy that is counted, as in the 2s bands of N, O and F, is left out, so its count can be short.", "Energies are from the valence-band top, and states are counted down to −12 eV, or −17 for K 3p. A shell may have gaps between its marks, so its centre is a mean and needn't be a level. Weight in a distant band can pull a mark far out, and the centre too.", "The shares of the highest filled and the lowest empty state are means over any states that are degenerate with them. Those within 0.3 eV can differ, since a flatter band nearby can outweigh that state.", "The remaining notes are on the crystal's structure and ground state.", "The gap in r²SCAN+rVV10 is typically 20 to 30% too narrow, by our tests."], "caution": "Some of these results are doubtful; see the notes after them.", "values": {"filled_shells": {"K 3p": {"electrons_per_atom": 6.0, "centre_eV": -13.16, "lower_mark_eV": -13.3, "upper_mark_eV": -13.0}, "N 2p": {"electrons_per_atom": 4.5, "centre_eV": -2.62, "lower_mark_eV": -6.2, "upper_mark_eV": -0.4}, "H 1s": {"electrons_per_atom": 0.4, "centre_eV": -5.72, "lower_mark_eV": -6.6, "upper_mark_eV": -3.1}}, "shares_within_0.3_eV_of_the_valence_band_top_percent": {"N 2p": 96, "the rest": 4}, "shares_within_0.3_eV_of_the_conduction_band_bottom_percent": {"H 1s": 17, "N 2p": 11, "the rest": 73}, "shares_of_the_highest_filled_state_percent": {"N 2p": 98, "the rest": 2}, "shares_of_the_lowest_empty_state_percent": {"H 1s": 15, "N 2p": 8, "the rest": 77}}, "structure": {"cell": {"a": 7.202, "b": 3.671, "c": 11.393}, "sites": [["K", "4c", 0.1287, 0.25, 0.2328], ["Li", "4c", 0.3776, 0.25, 0.5008], ["N", "4c", 0.123, 0.25, 0.9072], ["N", "4c", 0.1462, 0.25, 0.6168], ["H", "4c", 0.1254, 0.25, 0.8173], ["H", "4c", 0.261, 0.25, 0.9283], ["H", "8d", 0.0787, 0.0357, 0.5782]], "relaxed_in": "r²SCAN+rVV10", "starting_structure": "a guess, made by putting other elements into another crystal's structure, and relaxing or resizing it with learned potentials"}, "ground_state": {"method": "r²SCAN+rVV10", "program": "our DFT code", "energy_above_hull_meV_per_atom": 0, "magnetic_order": "none"}, "notes_on_the_results": {"notes": ["The highest energy at which K 3p holds most of the states is −12.93 eV, and the next band begins 6.10 eV above that.", "The rest of the states lies in shells that aren't named, such as most elements' outer s, or in no orbital, as between the atoms. At the conduction-band bottom it is so large that the named shells are a poor description. Most metals' empty p shells aren't projected on, so their neighbours' counts and shares take in part of that weight."]}, "run_times": {"this_property": ["Our DFT code, r²SCAN+rVV10 single point with density of states (32 atoms, 84 k-points, 600-point k-mesh for the density of states): 23 s on 16 vCPUs (AMD EPYC)."]}}